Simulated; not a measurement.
{"material": "I4₁/amd TiO₂(112) on Pbam Bi₂Al₄O₉(010)", "family": "junctions of semiconductors and insulators", "design": {"substrate": "Bi2Al4O9", "film": "TiO2 I4_1/amd", "fit": 1}, "method": "One abrupt interface between two stoichiometric slabs in vacuum, at 0 K, with the film strained to the substrate. Indices are on the axes of each space group's standard setting. Each crystal was relaxed beforehand in r²SCAN+rVV10 in VASP. The learned potential PET-MAD ranked its faces and endings, and with D3 chose the arrangement, and but for magnetic metals and some other magnets set the film's thinning and inner displacements and each slab's far face, which DFT holds as they are. r²SCAN+rVV10 in our DFT code (PAW, 480 eV, dipole correction) relaxed up to 6 Å on each side of the interface, and the same atoms of each slab alone, for up to three pairs of endings. The values are those of the pair with the highest work of separation less the cost of its two cuts, which is the potential's less what the bare slabs gain in DFT. Band edges are those of the unstrained bulk crystals in HSE06, plus any spin–orbit shift from r²SCAN in VASP, lined up by the atoms' potentials in each slab's middle, and followed to the interface along any field there.", "check_against_measurements": {"summary": "The valence offsets were compared with published measurements on 103 pairs, whatever face was measured, and the conduction offsets on 40, many of them derived from measured gaps. They were 0.91 and 0.93 eV off (root mean square). Half of the valence offsets were within 0.38 eV, but 19 missed by over 1 eV, and the worst by 3.9 eV. Sorted afterwards, those with a face that is said to be made neutral by a partly filled plane, or with a warning of a field, did no better than predicting no change, and those with a gap of over 6 eV were about 1.2 eV off. The work and the dipole are unchecked. About a fifth of the library was added after this comparison: most of its magnets, ordered alloys and semimetals, every crystal of over 24 atoms, and those with Pr, Nd or a noble gas.", "properties": {"valence offset": {"bar": "missed, with a mean error in a change of 0.92 eV, against a bar of 0.35 and 1.76 for predicting no change", "least_change_taken_as_resolved": "0.95 eV"}, "conduction offset": {"bar": "missed, with a mean error in a change of 0.70 eV, against a bar of 0.35 and 1.42 for predicting no change", "least_change_taken_as_resolved": "0.95 eV"}}}, "known_limit": "Our DFT code often warns that a k-mesh, which is shifted off Γ, lacks the crystal's symmetry. For 107 bulk crystals with that warning, the HSE06 gaps were within 0.1 eV of VASP's. Its effect on the slabs is untested.", "warnings": ["Only those faces of Bi₂Al₄O₉ that have small cells were tried, so it may have one of lower energy.", "Nothing tests how far the two crystals would react in time, or whether this interface could be grown. Other faces, endings or oxygen contents can give very different values."], "caution": "Some of these results are doubtful; see the notes after them.", "substrate": {"formula": "Bi2Al4O9", "space_group": "Pbam", "lattice_lengths_A": [7.695, 8.102, 5.677], "face": "(010)", "cells_in_the_ending": 1, "outer_planes_before_relaxing": "Bi, O₂ at 0.3 Å, Al at 1.4 Å, O₂ at 2.1 Å", "on_the_relaxed_bare_face": "each element's outermost atom lies at a depth of 0.0 Å for Bi, 0.3 Å for O and 1.5 Å for Al", "hse06_gap_eV": 3.86, "r2scan_rvv10_gap_without_spin_orbit_coupling_eV": 3.17, "spin_orbit_coupling_included": true, "bare_ionisation_energy_eV": 6.43, "bare_electron_affinity_eV": 2.57}, "film": {"formula": "TiO2", "space_group": "I4_1/amd", "lattice_lengths_A": [3.785, 3.785, 9.516], "face": "(112)", "cells_in_the_ending": 1, "outer_planes_before_relaxing": "O₂, Ti₂ at 1.0 Å, O₂ at 1.9 Å, O₂ at 2.3 Å", "on_the_relaxed_bare_face": "each element's outermost atom lies at a depth of 0.0 Å for O and 0.9 Å for Ti", "note": "The lattice lengths are the unstrained crystal's, and the bare levels the strained film's.", "hse06_gap_eV": 3.59, "r2scan_rvv10_gap_without_spin_orbit_coupling_eV": 2.48, "spin_orbit_coupling_included": false, "bare_ionisation_energy_eV": 8.73, "bare_electron_affinity_eV": 5.14}, "fit": "3 cells of TiO₂(112) on 2 of Bi₂Al₄O₉(010), with [11-1] along [001], in 87.4 Å² and 294 atoms; the film is strained by +4.0% and −4.2% in the plane and +0.6% along its normal", "values": {"valence_offset_eV": -1.37, "conduction_offset_eV": -1.64, "work_of_separation_J_per_m2": 0.21, "shortest_distance_across_A": 2.08, "interface_dipole_eV": 0.93, "alignment": "staggered (type II), with the lower conduction edge in TiO₂ and the higher valence edge in Bi₂Al₄O₉"}, "standard_errors": {}, "definitions": {"valence_offset_eV": "The film's valence edge less the substrate's.", "conduction_offset_eV": "The film's conduction edge less the substrate's.", "work_of_separation_J_per_m2": "The energy to part the interface into two relaxed slabs, with the film still strained.", "shortest_distance_across_A": "The shortest distance between an atom of the substrate and one of the film.", "interface_dipole_eV": "How far joining raises the film's levels against the substrate's, from where a common vacuum level puts them."}, "search": ["the learned potential PET-MAD, with D3's dispersion, relaxed 32 placings, and has a work of separation of 0.23 J/m² for this one", "Bi₂Al₄O₉ ends, before relaxing and in one cell of its face, in Bi, O₂ at 0.3 Å, Al at 1.4 Å, O₂ at 2.1 Å", "TiO₂ ends, before relaxing and in one cell of its face, in O₂, Ti₂ at 1.0 Å, O₂ at 1.9 Å, O₂ at 2.3 Å"], "other_endings": [], "bonding": "shortest distance across 2.08 Å (Ti–O, the film's atom first); contacts within 1.17 times their covalent radii and 0.7 Å of both atoms' shortest: Ti–O 1.1 per nm² at 2.08 Å, O–Bi 1.1 per nm² at 2.21 Å, Ti–Bi 2.3 per nm² at 3.30–3.46 Å", "structure": {"cell_A": [[5.677, 0.0, 0.0], [0.0, 15.391, 0.0], [0.0, 0.0, 56.0]], "symbols": "Bi O O Al O O Al Al O O O Al Bi O O O O Bi Al O O Al Al O O O Al Bi O O O O Bi Al O O Al Al O O O Al Bi O O O O Bi Al O O Al Al O O O Al Bi O O O O Bi Al O O Al Al O O O Al O O Bi Bi O O Al O O Al Al O O O Al Bi O O O O Bi Al O O Al Al O O O Al Bi O O O O Bi Al O O Al Al O O O Al Bi O O O O Bi Al O O Al Al O O O Al Bi O O O O Bi Al O O Al Al O O O Al O O Bi O O Ti Ti O O O O Ti Ti O O O O Ti Ti O O O O Ti Ti O O O O Ti Ti O O O O Ti Ti O O O O Ti Ti O O O O Ti Ti O O O O Ti Ti O O O O Ti Ti O O O O Ti Ti O O O O Ti Ti O O O O Ti Ti O O O O Ti Ti O O O O Ti Ti O O O O Ti Ti O O O O Ti Ti O O O O Ti Ti O O O O Ti Ti O O O O Ti Ti O O O O Ti Ti O O O O Ti Ti O O O O Ti Ti O O O O Ti Ti O O", "substrate_atoms": 150, "positions_from_the_learned_potential_A": [[5.57, 1.95, 7.5], [1.67, 2.85, 7.75], [4.44, 3.17, 8.67], [2.82, 2.62, 9.03], [2.89, 0.83, 9.32], [0.07, 0.73, 9.26], [4.26, 15.33, 10.19], [1.49, 15.32, 10.19], [2.35, 3.44, 10.5], [0.03, 6.53, 10.65], [2.86, 6.43, 10.56], [2.77, 4.88, 11.4], [0.13, 2.69, 11.39], [1.45, 0.92, 11.74], [4.27, 0.93, 11.73], [4.23, 4.78, 12.43], [1.39, 4.86, 12.52], [5.62, 6.42, 12.79], [2.87, 1.15, 12.82], [2.83, 2.78, 13.44], [0.0, 2.75, 13.58], [1.48, 3.85, 14.13], [4.2, 3.85, 14.13], [2.84, 0.0, 14.13], [0.0, 4.95, 14.69], [2.84, 4.91, 14.84], [2.84, 6.55, 15.44], [0.0, 1.28, 15.47], [1.42, 2.87, 15.8], [4.26, 2.87, 15.8], [4.26, 6.72, 16.51], [1.42, 6.72, 16.51], [0.0, 5.13, 16.84], [2.84, 2.7, 16.87], [2.84, 1.06, 17.48], [0.0, 1.1, 17.63], [4.2, 0.0, 18.18], [1.48, 0.0, 18.18], [2.84, 3.85, 18.18], [0.0, 6.59, 18.74], [2.84, 6.64, 18.89], [2.84, 4.99, 19.5], [0.0, 2.56, 19.52], [1.42, 0.97, 19.85], [4.26, 0.97, 19.85], [4.26, 4.82, 20.56], [1.42, 4.82, 20.56], [0.0, 6.41, 20.9], [2.84, 1.14, 20.92], [2.84, 2.79, 21.53], [0.0, 2.75, 21.68], [1.48, 3.85, 22.23], [4.2, 3.85, 22.23], [2.84, 0.0, 22.23], [0.02, 4.94, 22.79], [2.83, 4.91, 22.92], [2.87, 6.55, 23.55], [5.59, 1.27, 23.53], [1.37, 2.78, 23.78], [4.22, 2.91, 23.91], [4.28, 6.79, 24.61], [1.46, 6.78, 24.63], [0.1, 4.99, 24.99], [2.74, 2.8, 24.89], [2.8, 1.24, 25.71], [5.65, 1.17, 25.68], [4.18, 0.08, 26.13], [1.41, 0.05, 26.09], [2.23, 4.23, 25.75], [0.08, 6.72, 27.05], [2.91, 6.73, 27.04], [2.81, 4.94, 27.23], [4.42, 4.24, 27.31], [1.74, 4.55, 28.54], [5.53, 5.27, 28.69], [5.57, 9.65, 7.5], [1.67, 10.55, 7.75], [4.44, 10.87, 8.67], [2.82, 10.31, 9.03], [2.89, 8.52, 9.32], [0.07, 8.43, 9.26], [4.26, 7.64, 10.19], [1.49, 7.62, 10.19], [2.35, 11.14, 10.5], [0.03, 14.23, 10.65], [2.86, 14.13, 10.56], [2.77, 12.57, 11.4], [0.13, 10.38, 11.39], [1.45, 8.62, 11.74], [4.27, 8.63, 11.73], [4.23, 12.48, 12.43], [1.39, 12.55, 12.52], [5.62, 14.11, 12.79], [2.87, 8.85, 12.82], [2.83, 10.48, 13.44], [0.0, 10.44, 13.58], [1.48, 11.54, 14.13], [4.2, 11.54, 14.13], [2.84, 7.7, 14.13], [0.0, 12.64, 14.69], [2.84, 12.6, 14.84], [2.84, 14.25, 15.44], [0.0, 8.98, 15.47], [1.42, 10.57, 15.8], [4.26, 10.57, 15.8], [4.26, 14.42, 16.51], [1.42, 14.42, 16.51], [0.0, 12.83, 16.84], [2.84, 10.4, 16.87], [2.84, 8.75, 17.48], [0.0, 8.8, 17.63], [4.2, 7.7, 18.18], [1.48, 7.7, 18.18], [2.84, 11.54, 18.18], [0.0, 14.29, 18.74], [2.84, 14.33, 18.89], [2.84, 12.69, 19.5], [0.0, 10.26, 19.52], [1.42, 8.67, 19.85], [4.26, 8.67, 19.85], [4.26, 12.52, 20.56], [1.42, 12.52, 20.56], [0.0, 14.11, 20.9], [2.84, 8.84, 20.92], [2.84, 10.49, 21.53], [0.0, 10.44, 21.68], [1.48, 11.54, 22.23], [4.2, 11.54, 22.23], [2.84, 7.7, 22.23], [5.67, 12.63, 22.82], [2.84, 12.6, 22.91], [2.8, 14.22, 23.52], [0.1, 9.0, 23.7], [1.5, 10.63, 24.04], [4.3, 10.58, 23.94], [4.2, 14.42, 24.61], [1.4, 14.43, 24.59], [5.57, 12.72, 25.02], [2.96, 10.51, 25.13], [2.89, 8.91, 25.91], [0.05, 8.79, 25.85], [4.28, 7.66, 26.2], [1.51, 7.67, 26.24], [3.39, 11.88, 26.18], [5.58, 14.55, 26.92], [2.8, 14.62, 27.05], [2.96, 12.89, 27.57], [4.03, 12.98, 29.09], [1.33, 12.5, 28.01], [0.31, 13.97, 28.96], [3.87, 3.48, 48.5], [1.03, 4.74, 48.5], [5.39, 3.72, 47.55], [2.55, 4.5, 47.55], [4.49, 4.95, 46.64], [1.65, 3.27, 46.64], [2.3, 0.77, 46.16], [5.14, 2.32, 46.16], [4.03, 1.01, 45.23], [1.2, 2.08, 45.23], [2.98, 2.25, 44.31], [0.14, 0.84, 44.3], [0.89, 3.41, 43.84], [3.74, 4.81, 43.85], [2.65, 3.49, 42.91], [5.49, 4.73, 42.91], [1.59, 4.79, 41.97], [4.42, 3.45, 41.95], [5.2, 0.87, 41.51], [2.36, 2.21, 41.52], [1.29, 0.93, 40.56], [4.13, 2.16, 40.56], [0.22, 2.22, 39.62], [3.05, 0.88, 39.61], [3.83, 3.43, 39.16], [1.0, 4.77, 39.17], [5.6, 3.49, 38.21], [2.76, 4.73, 38.22], [4.54, 4.79, 37.27], [1.69, 3.45, 37.26], [2.47, 0.87, 36.81], [5.31, 2.21, 36.82], [4.24, 0.93, 35.87], [1.4, 2.16, 35.87], [3.17, 2.26, 34.93], [0.32, 0.83, 34.93], [1.08, 3.42, 34.44], [3.94, 4.83, 34.44], [2.89, 3.58, 33.54], [0.05, 4.66, 33.52], [1.81, 4.89, 32.57], [4.58, 3.39, 32.55], [5.27, 0.76, 32.16], [2.41, 2.34, 32.16], [1.5, 1.15, 31.22], [4.34, 1.92, 31.21], [0.17, 2.14, 30.23], [3.03, 0.9, 30.26], [3.87, 8.61, 48.5], [1.03, 9.87, 48.5], [5.39, 8.85, 47.55], [2.55, 9.63, 47.55], [4.49, 10.08, 46.64], [1.65, 8.4, 46.64], [2.3, 5.9, 46.16], [5.14, 7.45, 46.16], [4.03, 6.14, 45.23], [1.2, 7.21, 45.23], [2.98, 7.38, 44.31], [0.14, 5.97, 44.3], [0.89, 8.54, 43.84], [3.74, 9.94, 43.85], [2.65, 8.62, 42.91], [5.49, 9.86, 42.91], [1.59, 9.92, 41.97], [4.42, 8.58, 41.95], [5.2, 6.0, 41.51], [2.36, 7.34, 41.52], [1.29, 6.06, 40.56], [4.13, 7.29, 40.56], [0.22, 7.35, 39.62], [3.05, 6.01, 39.61], [3.83, 8.56, 39.16], [1.0, 9.9, 39.17], [5.6, 8.62, 38.21], [2.76, 9.86, 38.22], [4.54, 9.92, 37.27], [1.69, 8.58, 37.26], [2.47, 6.0, 36.81], [5.31, 7.34, 36.82], [4.24, 6.06, 35.87], [1.4, 7.29, 35.87], [3.17, 7.39, 34.99], [0.33, 5.98, 34.9], [1.07, 8.56, 34.52], [3.91, 9.96, 34.5], [2.83, 8.7, 33.68], [5.66, 9.85, 33.53], [1.76, 10.04, 32.77], [4.62, 8.41, 32.78], [5.35, 5.85, 32.06], [2.44, 7.53, 32.26], [1.62, 6.36, 31.25], [4.46, 7.21, 31.33], [0.33, 7.54, 30.4], [3.18, 6.31, 30.28], [3.87, 13.74, 48.5], [1.03, 15.0, 48.5], [5.39, 13.98, 47.55], [2.55, 14.76, 47.55], [4.49, 15.21, 46.64], [1.65, 13.53, 46.64], [2.3, 11.03, 46.16], [5.14, 12.58, 46.16], [4.03, 11.27, 45.23], [1.2, 12.34, 45.23], [2.98, 12.51, 44.31], [0.14, 11.1, 44.3], [0.89, 13.67, 43.84], [3.74, 15.07, 43.85], [2.65, 13.75, 42.91], [5.49, 14.99, 42.91], [1.59, 15.05, 41.97], [4.42, 13.71, 41.95], [5.2, 11.13, 41.51], [2.36, 12.47, 41.52], [1.29, 11.19, 40.56], [4.13, 12.42, 40.56], [0.22, 12.48, 39.62], [3.05, 11.14, 39.61], [3.83, 13.69, 39.16], [1.0, 15.03, 39.17], [5.6, 13.75, 38.21], [2.76, 14.99, 38.22], [4.54, 15.05, 37.27], [1.69, 13.71, 37.26], [2.47, 11.13, 36.81], [5.31, 12.47, 36.82], [4.24, 11.19, 35.87], [1.4, 12.42, 35.87], [3.17, 12.49, 34.9], [0.31, 11.13, 34.92], [1.1, 13.64, 34.43], [3.91, 15.05, 34.44], [2.91, 13.79, 33.48], [0.01, 14.84, 33.51], [1.74, 15.04, 32.5], [4.61, 13.59, 32.55], [5.21, 10.83, 32.02], [2.56, 12.53, 32.01], [1.51, 11.23, 31.31], [4.18, 12.08, 30.94], [0.34, 12.37, 30.47], [2.99, 10.79, 30.33]], "relaxed_positions_A": [[5.57, 1.95, 7.5], [1.67, 2.85, 7.75], [4.44, 3.17, 8.67], [2.82, 2.62, 9.03], [2.89, 0.83, 9.32], [0.07, 0.73, 9.26], [4.26, 15.33, 10.19], [1.49, 15.32, 10.19], [2.35, 3.44, 10.5], [0.03, 6.53, 10.65], [2.86, 6.43, 10.56], [2.77, 4.88, 11.4], [0.13, 2.69, 11.39], [1.45, 0.92, 11.74], [4.27, 0.93, 11.73], [4.23, 4.78, 12.43], [1.39, 4.86, 12.52], [5.62, 6.42, 12.79], [2.87, 1.15, 12.82], [2.83, 2.78, 13.44], [0.0, 2.75, 13.58], [1.48, 3.85, 14.13], [4.2, 3.85, 14.13], [2.84, 0.0, 14.13], [0.0, 4.95, 14.69], [2.84, 4.91, 14.84], [2.84, 6.55, 15.44], [0.0, 1.28, 15.47], [1.42, 2.87, 15.8], [4.26, 2.87, 15.8], [4.26, 6.72, 16.51], [1.42, 6.72, 16.51], [0.0, 5.13, 16.84], [2.84, 2.7, 16.87], [2.84, 1.06, 17.48], [0.0, 1.1, 17.63], [4.2, 0.0, 18.18], [1.48, 0.0, 18.18], [2.84, 3.85, 18.18], [0.0, 6.59, 18.74], [2.84, 6.64, 18.89], [2.84, 4.99, 19.5], [0.0, 2.56, 19.52], [1.42, 0.97, 19.85], [4.26, 0.97, 19.85], [4.26, 4.82, 20.56], [1.42, 4.82, 20.56], [0.0, 6.41, 20.9], [2.84, 1.14, 20.92], [2.84, 2.79, 21.53], [0.0, 2.75, 21.68], [1.48, 3.85, 22.23], [4.2, 3.85, 22.23], [2.84, 0.0, 22.23], [0.02, 4.94, 22.8], [2.84, 4.91, 22.93], [2.87, 6.56, 23.55], [5.58, 1.28, 23.53], [1.38, 2.78, 23.78], [4.22, 2.91, 23.91], [4.28, 6.8, 24.62], [1.46, 6.8, 24.64], [0.1, 5.01, 24.97], [2.74, 2.81, 24.9], [2.8, 1.25, 25.73], [5.65, 1.18, 25.69], [4.18, 0.1, 26.14], [1.41, 0.06, 26.1], [2.23, 4.24, 25.75], [0.08, 6.73, 27.08], [2.91, 6.74, 27.05], [2.81, 4.95, 27.22], [4.42, 4.25, 27.29], [1.75, 4.55, 28.54], [5.53, 5.26, 28.68], [5.57, 9.65, 7.5], [1.67, 10.55, 7.75], [4.44, 10.87, 8.67], [2.82, 10.31, 9.03], [2.89, 8.52, 9.32], [0.07, 8.43, 9.26], [4.26, 7.64, 10.19], [1.49, 7.62, 10.19], [2.35, 11.14, 10.5], [0.03, 14.23, 10.65], [2.86, 14.13, 10.56], [2.77, 12.57, 11.4], [0.13, 10.38, 11.39], [1.45, 8.62, 11.74], [4.27, 8.63, 11.73], [4.23, 12.48, 12.43], [1.39, 12.55, 12.52], [5.62, 14.11, 12.79], [2.87, 8.85, 12.82], [2.83, 10.48, 13.44], [0.0, 10.44, 13.58], [1.48, 11.54, 14.13], [4.2, 11.54, 14.13], [2.84, 7.7, 14.13], [0.0, 12.64, 14.69], [2.84, 12.6, 14.84], [2.84, 14.25, 15.44], [0.0, 8.98, 15.47], [1.42, 10.57, 15.8], [4.26, 10.57, 15.8], [4.26, 14.42, 16.51], [1.42, 14.42, 16.51], [0.0, 12.83, 16.84], [2.84, 10.4, 16.87], [2.84, 8.75, 17.48], [0.0, 8.8, 17.63], [4.2, 7.7, 18.18], [1.48, 7.7, 18.18], [2.84, 11.54, 18.18], [0.0, 14.29, 18.74], [2.84, 14.33, 18.89], [2.84, 12.69, 19.5], [0.0, 10.26, 19.52], [1.42, 8.67, 19.85], [4.26, 8.67, 19.85], [4.26, 12.52, 20.56], [1.42, 12.52, 20.56], [0.0, 14.11, 20.9], [2.84, 8.84, 20.92], [2.84, 10.49, 21.53], [0.0, 10.44, 21.68], [1.48, 11.54, 22.23], [4.2, 11.54, 22.23], [2.84, 7.7, 22.23], [5.67, 12.63, 22.83], [2.84, 12.6, 22.92], [2.8, 14.23, 23.53], [0.1, 9.01, 23.71], [1.5, 10.63, 24.05], [4.3, 10.58, 23.94], [4.2, 14.44, 24.62], [1.4, 14.44, 24.6], [5.58, 12.73, 25.01], [2.96, 10.52, 25.13], [2.89, 8.92, 25.92], [0.05, 8.8, 25.87], [4.28, 7.67, 26.22], [1.52, 7.69, 26.25], [3.4, 11.89, 26.18], [5.58, 14.56, 26.93], [2.8, 14.63, 27.06], [2.96, 12.9, 27.56], [4.02, 13.01, 29.09], [1.34, 12.48, 27.99], [0.32, 13.96, 28.95], [3.84, 3.48, 48.52], [0.99, 4.74, 48.51], [5.36, 3.72, 47.56], [2.52, 4.49, 47.56], [4.46, 4.95, 46.66], [1.62, 3.26, 46.66], [2.27, 0.76, 46.17], [5.11, 2.32, 46.17], [4.0, 1.0, 45.25], [1.16, 2.08, 45.25], [2.94, 2.25, 44.32], [0.1, 0.84, 44.32], [0.86, 3.4, 43.86], [3.7, 4.81, 43.86], [2.62, 3.49, 42.93], [5.46, 4.72, 42.93], [1.55, 4.78, 41.98], [4.39, 3.44, 41.97], [5.16, 0.86, 41.53], [2.33, 2.2, 41.54], [1.26, 0.92, 40.58], [4.1, 2.16, 40.58], [0.19, 2.22, 39.64], [3.02, 0.88, 39.62], [3.8, 3.43, 39.18], [0.97, 4.77, 39.19], [5.57, 3.49, 38.23], [2.73, 4.72, 38.23], [4.5, 4.78, 37.29], [1.66, 3.44, 37.28], [2.43, 0.86, 36.83], [5.28, 2.2, 36.84], [4.2, 0.92, 35.88], [1.37, 2.16, 35.88], [3.14, 2.24, 34.95], [0.29, 0.84, 34.94], [1.07, 3.43, 34.47], [3.91, 4.81, 34.46], [2.86, 3.56, 33.54], [0.03, 4.67, 33.52], [1.76, 4.79, 32.51], [4.55, 3.42, 32.53], [5.27, 0.79, 32.2], [2.42, 2.24, 32.24], [1.53, 1.12, 31.22], [4.36, 1.95, 31.23], [0.21, 2.14, 30.26], [3.06, 0.94, 30.26], [3.84, 8.61, 48.52], [0.99, 9.87, 48.51], [5.36, 8.85, 47.56], [2.52, 9.62, 47.56], [4.46, 10.08, 46.66], [1.62, 8.39, 46.66], [2.27, 5.89, 46.17], [5.11, 7.45, 46.17], [4.0, 6.14, 45.25], [1.16, 7.21, 45.25], [2.94, 7.38, 44.32], [0.1, 5.97, 44.32], [0.86, 8.53, 43.86], [3.7, 9.94, 43.86], [2.62, 8.62, 42.93], [5.46, 9.85, 42.93], [1.55, 9.91, 41.98], [4.39, 8.57, 41.97], [5.16, 5.99, 41.53], [2.33, 7.33, 41.54], [1.26, 6.05, 40.58], [4.1, 7.29, 40.58], [0.19, 7.35, 39.64], [3.02, 6.01, 39.62], [3.8, 8.56, 39.18], [0.97, 9.9, 39.19], [5.57, 8.62, 38.23], [2.73, 9.85, 38.23], [4.5, 9.91, 37.29], [1.66, 8.57, 37.28], [2.43, 5.99, 36.83], [5.28, 7.33, 36.84], [4.2, 6.05, 35.88], [1.37, 7.29, 35.88], [3.15, 7.38, 35.01], [0.3, 5.99, 34.91], [1.05, 8.58, 34.55], [3.89, 9.92, 34.54], [2.81, 8.68, 33.67], [5.64, 9.86, 33.55], [1.72, 9.93, 32.68], [4.56, 8.52, 32.69], [5.33, 5.91, 32.12], [2.44, 7.36, 32.38], [1.64, 6.32, 31.24], [4.49, 7.24, 31.31], [0.39, 7.52, 30.41], [3.2, 6.38, 30.26], [3.84, 13.74, 48.52], [0.99, 15.0, 48.51], [5.36, 13.98, 47.56], [2.52, 14.75, 47.56], [4.46, 15.21, 46.66], [1.62, 13.53, 46.66], [2.27, 11.03, 46.17], [5.11, 12.58, 46.17], [4.0, 11.27, 45.25], [1.16, 12.34, 45.25], [2.94, 12.51, 44.32], [0.1, 11.1, 44.32], [0.86, 13.66, 43.86], [3.7, 15.07, 43.86], [2.62, 13.75, 42.93], [5.46, 14.98, 42.93], [1.55, 15.04, 41.98], [4.39, 13.7, 41.97], [5.16, 11.12, 41.53], [2.33, 12.46, 41.54], [1.26, 11.18, 40.58], [4.1, 12.42, 40.58], [0.19, 12.48, 39.64], [3.02, 11.14, 39.62], [3.8, 13.69, 39.18], [0.97, 15.03, 39.19], [5.57, 13.75, 38.23], [2.73, 14.98, 38.23], [4.5, 15.04, 37.29], [1.66, 13.7, 37.28], [2.43, 11.12, 36.83], [5.28, 12.46, 36.84], [4.2, 11.18, 35.88], [1.37, 12.42, 35.88], [3.13, 12.46, 34.9], [0.28, 11.14, 34.93], [1.08, 13.66, 34.46], [3.88, 15.03, 34.46], [2.9, 13.78, 33.49], [0.0, 14.86, 33.52], [1.71, 14.99, 32.49], [4.58, 13.63, 32.52], [5.2, 10.96, 32.12], [2.52, 12.5, 32.04], [1.52, 11.21, 31.29], [4.19, 12.11, 30.96], [0.34, 12.29, 30.4], [3.03, 10.8, 30.35]], "largest_force_eV_per_A": 0.07}, "notes_on_the_results": {"warnings": ["The joined cell has rearranged, moving an atom of O in Bi₂Al₄O₉ by 1.5 Å, and another search could end elsewhere."]}, "run_times": ["structure search with the learned potential PET-MAD and D3 (294 atoms): 703 s on 16 vCPUs (Intel Xeon).", "r²SCAN+rVV10 potentials and edges of a bulk crystal in our DFT code, 2 runs (6 to 30 atoms): 7 s each on 16 vCPUs (AMD EPYC, Intel Xeon).", "HSE06 band edges of a bulk crystal in our DFT code (30 atoms): 16 s on 60 vCPUs (AMD EPYC).", "HSE06 band edges of a bulk crystal in our DFT code (6 atoms): 8 s on 16 vCPUs (AMD EPYC).", "r²SCAN+rVV10 relaxation of a slab in our DFT code, 3 runs (144 to 294 atoms): 192 to 2,307 s each on 16 vCPUs (AMD EPYC).", "r²SCAN+rVV10 single point of a slab in our DFT code, 3 runs (144 to 294 atoms): 72 to 576 s each on 16 vCPUs (AMD EPYC)."]}